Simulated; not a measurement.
{"formula": "SbSiSe3", "space_group": "R-3", "property": "Raman spectrum", "method": {"name": "harmonic modes at Γ, from force constants by displacements in r²SCAN+rVV10, and Born charges and Raman tensors by perturbation theory in r²SCAN, with Placzek's formula for a powder's areas at 532 nm and 300 K, off resonance", "program": "The DFT code, with our own scripts for the modes, their symmetries and their areas", "known_error": "In our tests on 40 insulators, half of 110 measured Raman lines were met within 1.4%, and nine in ten within 7%; the line of largest area was the one that is measured strongest in 8 of 10 crystals (whose spectra we took from memory), and no efficiency was set against a measured one."}, "notes": ["Strongest means of largest area. Widths aren't calculated, and a narrow line may stand taller.", "Only a few kinds of bond are examined in naming a mode's motion, so it may also stretch others.", "The values leave out spin–orbit coupling.", "The remaining notes are on the crystal's structure and ground state.", "Without spin–orbit coupling, a narrow gap in r²SCAN+rVV10 of a compound of Sb, Te, Hg or Tl can be too wide as well as too narrow."], "caution": "Some of these results are doubtful; see the notes after them.", "values": {"lines_allowed_by_symmetry": 10, "strongest_line_cm-1": 149, "strongest_line_percent_of_area": 42, "strongest_line_efficiency_1e-9_per_cm_per_sr": 11000, "total_efficiency_1e-9_per_cm_per_sr": 26000, "lines": [{"frequency_cm-1": 36, "symmetry": "Ag", "area_percent_of_strongest": null, "kinetic_energy_and_motion": "Sb 99%; stretches Sb–Se"}, {"frequency_cm-1": 57, "symmetry": "Ag", "area_percent_of_strongest": 3, "kinetic_energy_and_motion": "Se 99%; turns Si₂Se₆ groups"}, {"frequency_cm-1": 93, "symmetry": "Eg", "area_percent_of_strongest": 17, "kinetic_energy_and_motion": "Se 78%, Sb 22%; bends Si₂Se₆ groups"}, {"frequency_cm-1": 107, "symmetry": "Eg", "area_percent_of_strongest": 47, "kinetic_energy_and_motion": "Se 79%"}, {"frequency_cm-1": 130, "symmetry": "Eg", "area_percent_of_strongest": 41, "kinetic_energy_and_motion": "Sb 64%, Se 35%; stretches Sb–Se"}, {"frequency_cm-1": 143, "symmetry": "Eg", "area_percent_of_strongest": "<1", "kinetic_energy_and_motion": "Se 93%; bends Si₂Se₆ groups"}, {"frequency_cm-1": 149, "symmetry": "Ag", "area_percent_of_strongest": 100, "kinetic_energy_and_motion": "Se 99%; bends Si₂Se₆ groups"}, {"frequency_cm-1": 200, "symmetry": "Ag", "area_percent_of_strongest": 13, "kinetic_energy_and_motion": "Se 98%; stretches Si–Se symmetrically"}, {"frequency_cm-1": 390, "symmetry": "Eg", "area_percent_of_strongest": 5, "kinetic_energy_and_motion": "Si 84%, Se 15%; stretches Si–Se antisymmetrically"}, {"frequency_cm-1": 542, "symmetry": "Ag", "area_percent_of_strongest": 10, "kinetic_energy_and_motion": "Si 98%; stretches Si–Si"}], "optical_modes_by_where_symmetry_allows_them": {"Raman": "5Ag + 5Eg", "infrared": "4Au + 4Eu"}, "mean_electronic_permittivity": 11.09}, "structure": {"cell": {"a": 6.701, "c": 20.375}, "sites": [["Sb", "6c", 0, 0, 0.1663], ["Si", "6c", 0, 0, 0.4439], ["Se", "18f", 0.0004, 0.3259, 0.5902]], "relaxed_in": "r²SCAN+rVV10", "starting_structure": "a guess, made by putting other elements into a known structure and scaling its cell"}, "ground_state": {"method": "r²SCAN+rVV10", "program": "dft", "energy_above_hull_meV_per_atom": 24, "magnetic_order": "none"}, "notes_on_the_results": {"notes": ["Its lines under 50 cm⁻¹ aren't counted among the strongest, in the shares or in the efficiencies. They lie close to the laser's own line, and their areas go nearly as the inverse square of an unsure frequency. As calculated, and in percent of the strongest line above 50 cm⁻¹, the area is under 1 at 36 cm⁻¹.", "In the vibration at 149 cm⁻¹, with the largest move of an atom taken as 0.1 Å, the first-order changes of length include +0.04 Å for Si–Si (2.28 Å long) and +0.07 Å for Sb–Se (2.91 to 2.92 Å long).", "With a least direct gap of only 0.73 eV in r²SCAN+rVV10, the Raman strengths are rough, and in our test a gap of 1.2 eV gave ZnO the wrong strongest line. They grow fast as a gap narrows, so any error in the gap shows in them, and a laser of 2.33 eV that is near the real gap, or above it, gives other strengths, by resonance.", "A separate calculation of its harmonic spectrum, by frozen waves, found no imaginary mode at its own wavevectors."]}, "run_times": {"this_property": ["r²SCAN+rVV10 finite-difference Γ-point phonons with their ground state (10 atoms, 196 k-points): 1.7 min on 16 vCPUs (AMD EPYC).", "r²SCAN DFPT permittivity and Born charges with their ground state (10 atoms, 196 k-points, 8×8×8 k-mesh for the density and further k-points of its own for the field's response): 3.0 min on 16 vCPUs (AMD EPYC).", "r²SCAN DFPT Raman tensors and χ⁽²⁾ with their ground state (10 atoms, 4×4×4 k-mesh, 8×8×8 k-mesh for the density and further k-points of its own for the field's response): 19 min on 16 vCPUs (AMD EPYC).", "Together these used 6.3 vCPU-hours."]}}